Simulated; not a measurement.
{"property": "segregation of a dopant, solute or vacancy to a planar fault", "host": "Au", "host_structure": "fcc", "fault": "intrinsic stacking fault on (1 1 1)", "guest": "interstitial O", "series": ["Interstitials at the intrinsic stacking fault on (1 1 1) in fcc Au"], "definition": "A segregation energy is that of the cell with the guest at a site, less that with it at the reference, 10.1 Å from the fault's middle. A negative one means that the fault binds the guest.", "method": "r²SCAN in VASP 6.6.1, with plane waves and PAW, in a fixed periodic cell of 132 sites, in which the faults lie 26 Å apart and the guest 10.1 Å from its images. The learned potential PET-MAD, which knows no charge, relaxed 11 starts, in the empty spheres near the fault and far from it. r²SCAN relaxed every atom from 6 starts, among them the potential's lowest forms, with no shake to break a start's symmetry. It took the PAW files Au and O, and our own optimiser moved the atoms. Any Bader charges are critic2's, on VASP's grid, and any moments are within the PAW spheres. The plane waves had a cutoff of 500 eV, with Gaussian smearing of 0.2 eV, and energies are taken to zero width. It was relaxed on 4×4×1 k-points, and its energy is on 6×6×2. Each final structure was run with and without spin, on the coarser mesh, and the lower state kept. PBEsol and RPBE repeated the main sites as single points on r²SCAN's structures, at 500 and 500 eV. The structures were scaled by 0.989 for PBEsol and 1.017 for RPBE, which brings the pure host to that functional's own volume. There is no spin–orbit coupling, and no vibration or temperature. Neighbours are listed out to 3.56 Å, or to 1.22 times the nearest one's distance if that is more. The clean fault's and the perfect crystal's values are from smaller cells, with their own meshes and cutoffs.", "known_errors": "These segregation energies haven't been checked against measurements. Wider or longer cells, or denser k-meshes, moved the energies of ten substitutional solutes in nonmagnetic elemental metals by 0.005 eV (5%) on average, and at most by 0.02. Larger cells weren't tried in compounds. A search with three times the starts and no symmetry changed one of 13 cases drawn at random, none of them an interstitial, by over 0.01 eV. That was Ni in TiN, by 0.06, which can leave its site in several directions. A metal's expansion is an estimate, corrected by the finer mesh's stress and a guessed stiffness, and can differ by 0.05 Å from its relaxed structure's. Any checks and tests that are quoted were made in another program, our DFT code, on like cells. On six nonmagnetic solutes in metals, the two programs' segregation energies differed on average by 0.005 eV (6%) in r²SCAN, and 0.006 (9%) in PBEsol and RPBE.", "segregation_energy_on_the_lowest_site_found_in_the_fault's_own_layers_eV": {"r2SCAN": -0.016, "PBEsol": -0.002, "RPBE": -0.015}, "agreement": "A method is within 0.01 of zero, so the sign is unsure. They span 0.014, or 127% of their mean size.", "sites": [{"height_ang": 0.0, "segregation_energy_eV": {"r2SCAN": 0.061}, "r2SCAN": {"neighbours_ang": "6 Au at 2.321, 6 Au at 3.534", "bader_charge_e": -0.9, "segregation_on_the_coarser_mesh_eV": 0.009}}, {"height_ang": 0.75, "segregation_energy_eV": {"r2SCAN": 0.063}, "r2SCAN": {"neighbours_ang": "3 Au at 2.146, 1 Au at 2.220, 1 Au at 2.940, 3 Au at 3.315, 6 Au at 3.542", "bader_charge_e": -0.9, "segregation_on_the_coarser_mesh_eV": 0.01}}, {"height_ang": 2.98, "segregation_energy_eV": {"r2SCAN": -0.016, "PBEsol": -0.002, "RPBE": -0.015}, "r2SCAN": {"neighbours_ang": "3 Au at 2.141, 1 Au at 2.146, 3 Au at 3.369, 6 Au at 3.435, 3 Au at 3.455", "bader_charge_e": -0.9, "segregation_on_the_coarser_mesh_eV": -0.027}}, {"height_ang": 4.2, "segregation_energy_eV": {"r2SCAN": 0.0}, "r2SCAN": {"neighbours_ang": "3 Au at 2.141, 1 Au at 2.154, 3 Au at 3.365, 6 Au at 3.428, 3 Au at 3.458", "bader_charge_e": -0.9, "segregation_on_the_coarser_mesh_eV": -0.005}}, {"height_ang": 10.13, "role": "the reference", "stands_at_eV": 0.0, "r2SCAN": {"neighbours_ang": "3 Au at 2.141, 1 Au at 2.150, 3 Au at 3.372, 6 Au at 3.422, 3 Au at 3.458", "bader_charge_e": -0.9}}, {"height_ang": 11.92, "segregation_energy_eV": {"r2SCAN": 0.499}, "r2SCAN": {"neighbours_ang": "1 Au at 2.293, 4 Au at 2.308, 1 Au at 2.325, 3 Au at 3.514, 1 Au at 3.547, 3 Au at 3.552", "bader_charge_e": -0.9, "segregation_on_the_coarser_mesh_eV": 0.521}}], "relaxation_volume_at_the_reference_from_the_cell's_pressure_r2SCAN_ang3": 14.8, "clean_fault_r2SCAN": {"energy_mJ_per_m2": 30.9, "expansion_along_the_normal_ang": 0.04, "volume_for_each_site_ang3": 17.6}, "perfect_crystal_r2SCAN": {"space_group": "Fm-3m (225)", "unstrained_cell_to_which_the_indices_refer": {"a_ang": 4.127, "b_ang": 4.127, "c_ang": 4.127, "alpha": 90.0, "beta": 90.0, "gamma": 90.0}, "bulk_modulus_at_fixed_shape_and_sites_GPa": 155}, "structures_r2SCAN": {"about": "The atoms are those nearest the guest, in Å from it, with z along the fault's normal.", "cell_ang": [[8.754, -5.054, 0.0], [0.0, 10.108, 0.0], [0.0, 0.0, 26.255]], "at_a_height_of_2.98_ang": ["O 0.000 0.000 0.000", "Au -1.745 -1.008 0.724", "Au 0.000 2.015 0.724", "Au 1.745 -1.008 0.724", "Au 0.000 0.000 -2.146", "Au 2.867 1.655 0.623", "Au 0.000 -3.311 0.623", "Au -2.867 1.655 0.623", "Au 1.452 2.539 -1.802", "Au 2.925 -0.012 -1.802", "Au -1.473 -2.527 -1.802", "Au 1.473 -2.527 -1.802", "Au -2.925 -0.012 -1.802", "Au -1.452 2.539 -1.802", "Au -1.452 0.838 3.021", "Au 0.000 -1.676 3.021", "Au 1.452 0.838 3.021", "Au -1.468 4.323 0.616", "Au 3.010 -3.432 0.616", "Au -2.979 -1.720 3.101", "Au 2.979 -1.720 3.101", "Au 0.000 3.440 3.101", "Au -1.501 -0.867 -4.301", "Au 0.000 1.734 -4.301", "Au 1.501 -0.867 -4.301", "Au 4.355 2.514 -1.794", "Au 0.000 -5.029 -1.794", "Au -4.355 2.514 -1.794", "Au 4.350 0.816 3.022", "Au -2.882 3.359 3.022"], "at_the_reference": ["O 0.000 0.000 0.000", "Au -1.742 -1.006 0.736", "Au 0.000 2.011 0.736", "Au 1.742 -1.006 0.736", "Au 0.000 0.000 -2.150", "Au 2.870 1.657 0.620", "Au 0.000 -3.314 0.620", "Au -2.870 1.657 0.620", "Au 1.449 2.532 -1.788", "Au 2.918 -0.011 -1.788", "Au -1.469 -2.521 -1.788", "Au 1.469 -2.521 -1.788", "Au -2.918 -0.011 -1.788", "Au -1.449 2.532 -1.788", "Au -1.453 0.839 3.023", "Au 0.000 -1.678 3.023", "Au 1.453 0.839 3.023", "Au -1.468 4.319 0.618", "Au 3.007 -3.431 0.618", "Au -1.512 0.873 -4.272", "Au 0.000 -1.746 -4.272", "Au 1.512 0.873 -4.272", "Au -2.982 -1.721 3.102", "Au 2.982 -1.721 3.102", "Au 0.000 3.443 3.102", "Au 4.354 2.514 -1.782", "Au 0.000 -5.027 -1.782", "Au -4.354 2.514 -1.782", "Au -2.913 -1.682 -4.166", "Au 2.913 -1.682 -4.166"]}, "run_times": ["r²SCAN relaxation of the perfect crystal, in VASP (1 atoms): 424 s on 16 vCPUs (AMD EPYC).", "r²SCAN relaxation of a fault, with single points of it and of the perfect crystal, in VASP (11 atoms): 1,993 s on 32 vCPUs (AMD EPYC).", "a search of a guest's sites and forms on the learned potential PET-MAD (132 atoms): 50 s on 16 vCPUs (AMD EPYC).", "r²SCAN runs of the wide cell without a guest, in VASP, 2 runs (132 atoms): 7,513 to 8,275 s each on 32 vCPUs (AMD EPYC).", "r²SCAN relaxation and single point of a guest at one site, in VASP, 6 runs (133 atoms): 15,772 to 56,448 s each on 32 vCPUs (AMD EPYC).", "PBEsol search for the perfect crystal's volume, in VASP (1 atoms): 59 s on 16 vCPUs (Intel Xeon).", "PBEsol single points on r²SCAN's structures, in VASP, 2 runs (133 atoms): 5,094 to 5,521 s each on 32 vCPUs (AMD EPYC, Intel Xeon).", "RPBE search for the perfect crystal's volume, in VASP (1 atoms): 77 s on 16 vCPUs (Intel Xeon).", "RPBE single points on r²SCAN's structures, in VASP, 2 runs (133 atoms): 6,091 to 8,983 s each on 32 vCPUs (AMD EPYC, Intel Xeon)."]}